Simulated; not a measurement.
{"series": "Pairs of an interstitial Cl with a defect on a site of Si in silicon, at the charge +1", "what_changes": "the partner", "about": "These values are gathered from the members' own records, and the series may have further members that aren't given here. A pair of members is compared in the methods that have both. The methods disagree on it if two put it in opposite orders, each by more than any stated margin, and it's otherwise too close to tell if one is within that margin. Signs are counted likewise. A percentage is null where the mean size is within the margin. Agreement between methods doesn't show that they're right.", "quantities": [{"quantity": "the relaxation volume with the Fermi level tied to the conduction band's edge, in Å³", "methods_and_checks": ["Plane-wave PAW DFT, from supercells' stresses, with each method on its own lattice. Against measurements, and as a share of their mean size, HSE06 missed the volumes of 12 dopants in Si, Ge, GaAs and diamond by 20% on average, the pressure shifts of 16 levels in Si, Ge, GaAs and InP by 19%, and the traceless dipoles of 6 defects in Si and diamond by 26%, with every clear sign right. Most of those levels' shifts are largely the band's own. No other host was checked, and so no oxide or nitride."], "members": [{"member": "C on a site of Si", "HSE06": -7.4, "DD-r²SCAN": -6.4, "r²SCAN": -6.3}, {"member": "S on a site of Si", "HSE06": 14.5, "DD-r²SCAN": 15.4, "r²SCAN": 15.6}, {"member": "Se on a site of Si", "HSE06": 20.2, "DD-r²SCAN": 21.1, "r²SCAN": 21.3}, {"member": "Te on a site of Si", "HSE06": 28.2, "DD-r²SCAN": 29.1, "r²SCAN": 29.3}, {"member": "a vacancy of Si", "HSE06": 8.0, "DD-r²SCAN": 8.2, "r²SCAN": 7.8}], "agreement": {"margin": 0.7, "all methods": {"on_each_member's_sign": {"agree": 5, "disagree": 0}, "on_each_pair's_order": {"agree": 10, "disagree": 0}}, "DD-r²SCAN against HSE06": {"on_each_member's_sign": {"agree": 5, "disagree": 0}, "on_each_pair's_order": {"agree": 10, "disagree": 0}, "mean_difference": 0.78, "mean_absolute_difference_as_percent_of_the_mean_size": 5.0, "mean_absolute_difference_in_changes_between_members_as_percent_of_their_mean_size": 1.9}, "r²SCAN against HSE06": {"on_each_member's_sign": {"agree": 5, "disagree": 0}, "on_each_pair's_order": {"agree": 10, "disagree": 0}, "mean_difference": 0.84, "mean_absolute_difference_as_percent_of_the_mean_size": 5.9, "mean_absolute_difference_in_changes_between_members_as_percent_of_their_mean_size": 3.1}}}]}